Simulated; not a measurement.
{"formula": "Ce2AgS4", "space_group": "Fdd2", "property": "plasma frequency and Fermi velocity", "method": {"name": "r²SCAN", "program": "The DFT code and BoltzTraP2 26.3.1", "known_error": "In our tests on 28 metals, its plasma frequencies missed the measured ones by 13% in the median and were mostly too high, most of all in the magnets Fe and FeSn, at 1.7 and 2.6 times the measured."}, "notes": ["BoltzTraP2 interpolated the bands from 315 irreducible k-points. The sums over the Fermi surface are at 300 K, without spin–orbit coupling. The plasma frequency is Drude's, unscreened. All electrons are taken to have one mean free path λ, which isn't calculated. Correlations that make electrons heavier are left out.", "These are the figures of the magnetic order that is given, and can change much with that order.", "Where Ce's 4f states lie at the Fermi level, their correlation can make the real velocity and plasma frequency far lower.", "The remaining notes are on the crystal's structure and ground state.", "r²SCAN leaves the 4f electron of trivalent Ce at the Fermi level, which can make an insulator a metal. A partly filled 4f shell has several states in r²SCAN, and a calculation can end in one that is up to 0.1 eV per atom above the lowest.", "r²SCAN can give a metal moments that are too large, or that the real one lacks, and can choose the wrong order."], "caution": "The crystal's structure or ground state is in some doubt; see the notes after the results.", "values": {"plasma_frequency_eV": 0.41, "rms_fermi_velocity_1e5_m_per_s": 0.37, "resistivity_times_mean_free_path_1e-16_ohm_m2": 133, "lowest_plasma_frequency_eV": 0.34, "highest_plasma_frequency_eV": 0.5, "resistivity_times_mean_free_path_along_best_axis_1e-16_ohm_m2": 87.5, "resistivity_times_mean_free_path_along_worst_axis_1e-16_ohm_m2": 196, "spin_polarisation_of_current_percent": 78}, "structure": {"cell": {"a": 11.232, "b": 13.648, "c": 8.553}, "sites": [["Ag", "8a", 0, 0, 0], ["Ce", "16b", 0.0517, 0.2301, 0.8645], ["S", "16b", 0.0228, 0.1256, 0.5829], ["S", "16b", 0.0886, 0.1413, 0.1637]], "relaxed_in": "r²SCAN", "starting_structure": "a guess, made by putting other elements into another crystal's structure, and relaxing or resizing it with learned potentials"}, "ground_state": {"method": "r²SCAN", "program": "dft", "energy_above_hull_meV_per_atom": 1, "magnetic_order": "ferromagnetic", "kind_of_order_is_decided_in_this_method": false}, "notes_on_the_results": {"notes": ["The plasma frequency is 0.50 eV along a, 0.36 along c and 0.34 along b, with a root mean square of 0.41.", "The resistivity times λ is 87.5 × 10⁻¹⁶ Ω m² along a, 167 along b and 196 along c, with a harmonic mean of 133.", "The mean plasma frequency is 0.39 eV for the majority spin and 0.14 eV for the minority spin, which add in squares. In these sums the two spins have 1.09 and 0.01 states per eV and atom, with root-mean-square velocities of 0.35 and 1.79 × 10⁵ m/s. With one relaxation time, the current's spin polarisation is 78%, in favour of the majority spin.", "The remaining notes are on the crystal's structure and ground state.", "The magnetic order is undecided, since the lowest states are too close to rank with confidence."]}, "run_times": {"this_property": ["r²SCAN single point with band energies, 5 runs (14 atoms, 288 k-points, spin-polarised): from 39 s (bands at 48 k-points) to 3.2 min (bands at 320 k-points) on 16 vCPUs, summing to 8.2 min.", "BoltzTraP2, band interpolation and Boltzmann transport, 3 runs (14 atoms, 6 bands): from 2 s (315 irreducible k-points) to 4 s (122 irreducible k-points) on 4 vCPUs (AMD EPYC), summing to 10 s.", "Together these used 2.2 vCPU-hours."]}}